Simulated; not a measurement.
{"subject": "a clean grain boundary", "material": "Si (diamond)", "boundary": "Σ9 (111)/(-1-15)[1-10] asymmetric tilt boundary", "method": "Plane-wave PAW DFT in our DFT code, at 0 K, without vibrations or spin–orbit coupling. The cell is a periodic bicrystal of 70 atoms, with two equivalent boundaries about 18 Å apart. r²SCAN relaxed its atoms (to 0.01 eV/Å, from a shaken start in place of the program's test for saddles) and its third vector, with the other two held at r²SCAN's bulk lattice. The boundary's energy is the bicrystal's excess over the perfect crystal, on the same k-points in the plane. The work of separation is the energy to part one boundary into two faces in 2 times its repeat, so it has no plastic work and no larger reconstruction. The faces are as the cut leaves them, and may keep part of the boundary. They may also be rough, or rebuild within that repeat as they relax. r²SCAN relaxed the faces on a coarser mesh, and their energy is on one as fine as the bicrystal's. Wherever its k-points in the plane aren't the bicrystal's, the work counts from a further single point of the bicrystal on them. The values in HSE06 and PBEsol are single points on r²SCAN's structures, scaled evenly to each method's own bulk volume. The bicrystal's mesh has 9 k-points (7 in HSE06), a Gaussian smearing of 0.01 eV is extrapolated to none, and the smooth cutoff's middle is 450 eV in r²SCAN, 300 eV in HSE06 and 450 eV in PBEsol. The search for lower electronic states was on for these energies.", "search": "Potentials only proposed the structures. 1,178 trials, many with annealing, varied the grains' slide and the boundary's number of atoms, in repeats of up to 2 coincidence cells. Most ran on Tersoff's and Kumagai's potentials for silicon, scaled to this lattice, and the learned potential PET-MAD ranked the best. The first two searches, which were independent, ended on the same energy. r²SCAN relaxed 3 candidates, and this is the lowest that ended soundly, or the simplest within 0.003 J/m² plus 0.7% of it. The cut is the weakest that the potential found in 538 trials, in the boundary's own repeat and a larger one. It tried flat and wavy cuts, and others from annealing which side each atom goes to, on a fitted count of broken bonds.", "lab_check": "Our energies of semiconductors' boundaries have no lab check, as we found no usable measurement in Si or Ge.", "our_tests": "These are of samples from all our crystals. Of 62 boundaries searched again, about three times as long and from other seeds, 4 fell by 3 to 5% in energy and no other by over 1%. In 30, grains 1.7 times as thick changed the energy by 1.3% on average (at most 6.5%), and the excess volume by 0.03 Å (10% of its mean). Relaxing 13 again, with no symmetry and the program's own tolerances and test for saddles, left 12 within 0.5%, while one grain of the other transformed. On six, VASP's r²SCAN was within 3% of our DFT code's in the work of separation, and in the energy within 4%, or 0.003 J/m² for a twin of 0.02.", "doubts": ["Its work of separation is an upper bound, as a larger repeat or a further search may find a weaker cut."], "geometry": {"disorientation_deg": 38.9, "lower_grain's_directions": {"x": "[1-10]", "y": "[11-2]"}, "r²SCAN_lattice_constants_A": [5.444, 5.444, 5.444], "in_series": ["the misorientation of the (114) twin, on other planes through [1-10], at 35.3° (the plane's inclination to (114))"]}, "boundary_energy_J_m2": {"r²SCAN": 0.729, "HSE06": 0.716, "PBEsol": 0.607}, "work_of_separation_J_m2": {"r²SCAN": 2.49, "HSE06": 2.51, "PBEsol": 2.34}, "agreement": "The methods agree on the sign of the boundary's energy, and span 17% of r²SCAN's value. The methods agree on the sign of the work of separation, and span 7% of r²SCAN's value.", "in_the_RPA": {"method": "The RPA on r²SCAN's orbitals, structure and lattice, with a screening cutoff of 400 eV, beside r²SCAN on the same coarse mesh. Its convergence wasn't tested.", "mesh": [3, 2, 1], "boundary_energy_J_m2": {"RPA": 0.77, "r²SCAN": 0.71}}, "r²SCAN_plain_faces": {"about": "r²SCAN relaxed the perfect crystal's slab, 14 Å thick or more and in its smallest repeat, at the flat cut on this plane that the potential found weakest. Where the grains' planes differ, it's the mean of their two slabs. The work to those faces is the work of that cleaving less the boundary's energy.", "work_of_cleaving_the_perfect_crystal_J_m2": 3.4, "work_of_separation_to_those_faces_J_m2": 2.67}, "r²SCAN_form": {"about": "A bond joins atoms within 2.95 Å. An atom is disturbed if its nearest shells, of twelve or more atoms, lie, as a root mean square, over a tenth of the shortest bond from their places in either grain. A hole's radius is the distance from its middle to the nearest nucleus. Counts are for one boundary.", "excess_volume_A3_per_A2": 0.13, "repeat_in_coincidence_cells": 1, "repeat's_area_A2": 38.5, "the_boundary's_plane_is": "no mirror or glide plane", "disturbed_atoms_per_nm2": 41.6, "net_bonds_missing_per_nm2": 0.0, "bonds_cut_in_separation_per_nm2": 10.4, "shortest_distances_A": {"bicrystal": {"Si–Si": 2.31}, "bulk": {"Si–Si": 2.36}}, "roomiest_hole's_radius_A": {"bicrystal": 2.65, "bulk": 2.36}}, "r²SCAN_sites": {"about": "The 12 most disturbed of the boundary's unlike sites, and then the bulk's.", "columns": ["element", "height_over_the_boundary_A", "in_each_repeat", "bonds", "shortest_bond_A", "mean_bond_A", "voronoi_volume_A3"], "rows": [["Si", -0.52, 1, 4, 2.32, 2.38, 19.7], ["Si", -0.32, 1, 4, 2.32, 2.39, 20.9], ["Si", 0.81, 1, 4, 2.33, 2.39, 20.9], ["Si", -0.06, 1, 4, 2.38, 2.4, 21.6], ["Si", 0.99, 1, 4, 2.35, 2.38, 21.1], ["Si", 2.17, 1, 4, 2.32, 2.35, 19.4], ["Si", 1.61, 1, 4, 2.36, 2.39, 21.2], ["Si", -2.47, 1, 4, 2.34, 2.37, 20.8], ["Si", -2.73, 1, 4, 2.34, 2.35, 20.5], ["Si", -3.54, 1, 4, 2.31, 2.34, 19.4], ["Si", -3.18, 1, 4, 2.34, 2.38, 21.0], ["Si", 3.02, 1, 4, 2.32, 2.33, 19.1], ["Si", "bulk", null, 4, 2.36, 2.36, 20.2]]}, "band_edges_eV": {"about": "The bicrystal's levels are of its sampled k-points alone, which can miss their extremes by tenths of an eV, and a level within about 0.05 eV of an edge can't be told from it. The grains' edges are the perfect crystal's, aligned by the potentials at the atoms in their middles, and where the grains differ, the edge nearer to midgap is taken, and their offset alone narrows the cell's gap. A level beyond its edge, or a gap wider than the crystal's, comes from that sampling or the thin grains, and means only that no level was found in the gap there.", "r²SCAN": {"gap": 0.89, "the_perfect_crystal's_gap": 0.8, "highest_filled_level_over_the_valence_edge": -0.11, "lowest_empty_level_over_the_conduction_edge": 0.02}, "HSE06": {"gap": 1.38, "the_perfect_crystal's_gap": 1.14, "highest_filled_level_over_the_valence_edge": -0.1, "lowest_empty_level_over_the_conduction_edge": 0.16}, "PBEsol": {"gap": 0.61, "the_perfect_crystal's_gap": 0.5, "highest_filled_level_over_the_valence_edge": -0.1, "lowest_empty_level_over_the_conduction_edge": 0.04}}, "r²SCAN_other_forms": [{"repeat_in_coincidence_cells": 2, "boundary_energy_J_m2": 0.732, "excess_volume_A3_per_A2": 0.17}, {"repeat_in_coincidence_cells": 2, "boundary_energy_J_m2": 0.736, "excess_volume_A3_per_A2": 0.12}], "r²SCAN_structure": {"about": "The relaxed bicrystal, in Cartesian Å. One boundary lies at z = 18.47, and the other at about 0.", "cell": [[3.85, 0.0, 0.0], [1.925, 10.002, 0.0], [-1.054, -4.47, 36.939]], "atoms": ["Si 3.38 2.70 0.08", "Si 4.62 7.24 0.35", "Si 2.60 8.65 0.55", "Si 3.02 2.79 2.44", "Si 4.73 6.22 2.50", "Si 2.86 9.39 2.75", "Si 2.84 5.04 3.20", "Si 1.07 1.68 3.28", "Si 4.79 8.32 3.57", "Si 2.86 5.01 5.60", "Si 1.01 1.67 5.67", "Si 4.79 8.32 5.88", "Si 0.95 3.91 6.41", "Si 2.92 0.58 6.51", "Si 2.87 7.17 6.57", "Si 0.96 3.92 8.78", "Si 2.89 0.57 8.87", "Si 2.89 7.18 8.92", "Si 2.89 2.82 9.58", "Si 0.96 -0.57 9.63", "Si 4.81 6.09 9.71", "Si 2.90 2.83 11.92", "Si 0.93 -0.58 11.99", "Si 4.83 6.09 12.08", "Si 0.98 1.68 12.62", "Si 4.77 8.33 12.83", "Si 2.91 4.99 12.90", "Si 0.99 1.68 14.93", "Si 2.78 -1.68 15.21", "Si 2.94 4.96 15.29", "Si 2.91 0.61 15.74", "Si 1.04 3.78 16.00", "Si 2.75 7.21 16.05", "Si 3.17 1.35 17.95", "Si 1.16 2.76 18.15", "Si 2.40 7.30 18.41", "Si 0.18 -0.43 19.28", "Si 4.32 6.36 19.46", "Si 4.46 4.06 20.08", "Si 2.14 -0.31 20.64", "Si 2.50 3.60 21.42", "Si 2.27 -2.47 21.49", "Si 2.34 1.37 22.27", "Si 2.29 7.15 22.75", "Si 2.39 4.92 23.39", "Si 0.42 0.96 23.60", "Si 0.43 -1.25 24.47", "Si 4.31 4.56 24.70", "Si 0.42 2.36 25.50", "Si 2.36 -1.64 25.77", "Si 4.31 6.11 26.49", "Si 2.34 2.00 26.82", "Si 2.34 -0.21 27.64", "Si 2.38 5.74 27.80", "Si 2.38 3.53 28.62", "Si 0.41 -0.58 28.95", "Si 0.44 -2.83 29.66", "Si 0.45 3.17 29.93", "Si 0.41 0.97 30.74", "Si 2.36 -3.22 30.97", "Si 4.30 4.57 31.84", "Si 2.33 0.62 32.04", "Si 2.44 -1.62 32.69", "Si 2.38 4.16 33.17", "Si 0.53 -2.00 33.95", "Si 2.22 1.93 34.02", "Si 0.66 -4.16 34.80", "Si 0.26 1.48 35.36", "Si 0.40 -0.83 35.98", "Si 2.62 -4.04 36.16"]}, "notes_on_the_results": {"doubts": ["In r²SCAN the cleaved cell is spin-polarised."]}, "run_times": ["search for the boundary's low forms, on Tersoff's potential for silicon (in LAMMPS) and the learned potential PET-MAD: 1,077 s on 16 vCPUs (AMD EPYC).", "search for the boundary's low forms, on Kumagai's potential for silicon (in LAMMPS) and the learned potential PET-MAD: 772 s on 16 vCPUs (Intel Xeon).", "r²SCAN relaxation of the bulk, in our DFT code (2 atoms): 4 s on 16 vCPUs (AMD EPYC).", "r²SCAN relaxation of one form of the boundary, with single points of it and of the perfect crystal, in our DFT code, 3 runs (70 to 120 atoms): 40 to 79 s each on 16 vCPUs (AMD EPYC).", "r²SCAN single points of the bicrystal and the perfect crystal, in our DFT code, 3 runs (70 to 120 atoms): 108 to 172 s each on 16 vCPUs (AMD EPYC, Intel Xeon).", "search for the weakest cut, on the learned potential PET-MAD, 2 runs (70 to 140 atoms): 96 to 104 s each on 16 vCPUs (Intel Xeon).", "r²SCAN relaxation and single point of the cleaved cell, in our DFT code (70 atoms): 691 s on 16 vCPUs (Intel Xeon).", "search for the weakest cut, by annealing on broken bonds and then on the learned potential PET-MAD, 2 runs (70 to 140 atoms): 235 to 285 s each on 16 vCPUs (AMD EPYC).", "r²SCAN relaxation and single point of the cleaved cell, in our DFT code (140 atoms): 56 s on one H100.", "r²SCAN single point of the bicrystal, on the k-points of its wider cleaved cell, in our DFT code (70 atoms): 12 s on one H100.", "HSE06 relaxation of the bulk, in our DFT code (2 atoms): 17 s on 16 vCPUs (AMD EPYC).", "HSE06 single points of the bicrystal and the perfect crystal, in our DFT code (70 atoms): 22 s on one H200.", "HSE06 single point of the cleaved cell, in our DFT code (140 atoms): 34 s on one H100.", "HSE06 single point of the bicrystal, on the k-points of its wider cleaved cell, in our DFT code (70 atoms): 17 s on one H100.", "PBEsol relaxation of the bulk, in our DFT code (2 atoms): 4 s on 16 vCPUs (AMD EPYC).", "PBEsol single points of the bicrystal and the perfect crystal, in our DFT code (70 atoms): 84 s on 16 vCPUs (Intel Xeon).", "PBEsol single point of the cleaved cell, in our DFT code (140 atoms): 22 s on one H100.", "PBEsol single point of the bicrystal, on the k-points of its wider cleaved cell, in our DFT code (70 atoms): 9 s on one H100.", "search for the perfect crystal's weakest flat cut, on the learned potential PET-MAD (10 atoms): 19 s on 8 vCPUs (AMD EPYC).", "r²SCAN relaxation and single point of the cleaved cell, in our DFT code, 2 runs (10 to 28 atoms): 156 to 411 s each on 8 vCPUs (Intel Xeon).", "r²SCAN and RPA single points of the bicrystal and the perfect crystal, in our DFT code (72 atoms): 291 s on one H200."]}